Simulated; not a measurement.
{"material": "Fd-3m TiW(110) [bcc (110)] on P2₁2₁2₁ Rb₂S₅(001)", "family": "metals on semiconductors and insulators", "design": {"substrate": "Rb2S5", "film": "TiW", "fit": 1}, "method": "One abrupt interface between two stoichiometric slabs in vacuum, at 0 K, with the film strained to the substrate. Indices are on the axes of each space group's standard setting. Each crystal was relaxed beforehand in r²SCAN+rVV10 in VASP. The learned potential PET-MAD ranked its faces and endings, and with D3 chose the arrangement, and but for magnetic metals and some other magnets set the film's thinning and inner displacements and each slab's far face, which DFT holds as they are. r²SCAN+rVV10 in our DFT code (PAW, 480 eV, dipole correction) relaxed up to 6 Å on each side of the interface, and the same atoms of each slab alone, for up to three pairs of endings. The values are those of the pair with the highest work of separation less the cost of its two cuts, which is the potential's less what the bare slabs gain in DFT. Band edges are those of the unstrained bulk crystals in HSE06, plus any spin–orbit shift from r²SCAN in VASP, lined up by the atoms' potentials in each slab's middle, and followed to the interface along any field there.", "check_against_measurements": {"summary": "The barriers were compared with published measurements on 249 pairs, whatever face was measured and with a pair's two barriers related by its measured gap, and were 0.45 eV off for electrons and 0.53 for holes (root mean square), with the largest misses on wide gaps. Their differences between two substrates under one metal beat predicting none, though for electrons only narrowly without the gaps of over 5 eV, but those between two metals on one substrate didn't: they were 0.44 eV off against 0.38, though 70% of those measured at 0.2 eV or more had the right sign. The works were compared with those of 62 pairs, mostly from liquid drops on ceramics or glass and then raised by 28% (the median by which the solid metals' calculated surface energies exceed their liquids' measured surface tensions), and were 0.76 J/m² too high on average, most of all on nitrides, SiC and diamond, and their differences were worse than predicting none (1.04 against 0.54 J/m²). The dipole is unchecked. Where two metals' barriers were calculated to differ by 0.65 eV or more, the measured difference was typically a third of that, so a ranking of metals is the calculation's, and may not hold in real contacts. The 25 electron barriers that were calculated at 0.6 eV or less, with 1.5 eV or more for holes, were 0.5 eV too low on average. About a fifth of the library was added after this comparison: most of its magnets, ordered alloys and semimetals, every crystal of over 24 atoms, and those with Pr, Nd or a noble gas. Eleven electron barriers with those metals, seven of them Cr's, were then 0.77 eV off, or 0.43 without Cr on BN, which was 2.2 eV too low. Three more were stopped unfinished.", "properties": {"electron barrier": {"bar": "missed, with an error in a change of substrate of 0.63 eV, against a bar of 0.40 and 1.31 for predicting no change", "least_change_taken_as_resolved": "0.65 eV"}, "hole barrier": {"bar": "missed, with an error in a change of substrate of 0.80 eV, against a bar of 0.40 and 1.71 for predicting no change", "least_change_taken_as_resolved": "0.8 eV"}}, "failed": {"a barrier's change between two metals on one substrate": "an error of 0.44 eV, against a bar of 0.40 and 0.38 for predicting no change", "work of separation": "an error in a change of 1.04 J/m², against a bar of 0.45 and 0.54 for predicting no change"}}, "known_limit": "Against measurements of liquid metals on crystals with a gap, this method's works of separation did worse than predicting no change. They are those of ideal, clean faces, and can be many times the measured ones, above all on diamond, SiC and nitrides.", "warnings": ["Only those faces of Rb₂S₅ that have small cells were tried, so it may have one of lower energy.", "TiW is a small ordered cell, which stands for a crystal whose mixed atoms are usually disordered.", "Nothing tests how far the two crystals would react in time, or whether this interface could be grown. Other faces, endings or oxygen contents can give very different values."], "caution": "Some of these results are doubtful; see the notes after them.", "substrate": {"formula": "Rb2S5", "space_group": "P2_12_12_1", "lattice_lengths_A": [6.56, 6.819, 17.492], "face": "(001)", "cells_in_the_ending": 1, "outer_planes_before_relaxing": "S, RbS₂ at 0.7 Å, S at 1.2 Å, RbS at 3.1 Å", "on_the_relaxed_bare_face": "each element's outermost atom lies at a depth of 0.0 Å for S and 0.5 Å for Rb", "hse06_gap_eV": 2.76, "r2scan_rvv10_gap_without_spin_orbit_coupling_eV": 1.99, "spin_orbit_coupling_included": true, "bare_ionisation_energy_eV": 5.16, "bare_electron_affinity_eV": 2.4}, "film": {"formula": "TiW", "space_group": "Fd-3m", "lattice_lengths_A": [6.341, 6.341, 6.341], "face": "(110)", "cells_in_the_ending": 1, "outer_planes_before_relaxing": "Ti₂W₂, Ti₂W₂ at 2.2 Å", "on_the_relaxed_bare_face": "each element's outermost atom lies at a depth of 0.0 Å for Ti and 0.2 Å for W", "note": "The lattice lengths are the unstrained crystal's, and the bare levels the strained film's.", "bare_work_function_eV": 4.57}, "fit": "3 cells of TiW(110) on 2 of Rb₂S₅(001), with [001] along [100], in 89.5 Å² and 156 atoms; the film is strained by +3.5% and +1.4% in the plane and −2.8% along its normal", "values": {"electron_barrier_eV": 1.09, "hole_barrier_eV": 1.67, "work_of_separation_J_per_m2": 3.95, "shortest_distance_across_A": 2.34, "interface_dipole_eV": 1.08}, "standard_errors": {}, "definitions": {"electron_barrier_eV": "The substrate's conduction edge less the Fermi level.", "hole_barrier_eV": "The Fermi level less the substrate's valence edge.", "work_of_separation_J_per_m2": "The energy to part the interface into two relaxed slabs, with the film still strained.", "shortest_distance_across_A": "The shortest distance between an atom of the substrate and one of the film.", "interface_dipole_eV": "How far joining raises the film's levels against the substrate's, from where a common vacuum level puts them."}, "search": ["the learned potential PET-MAD, with D3's dispersion, relaxed 32 placings, and has a work of separation of 4.18 J/m² for this one", "Rb₂S₅ ends, before relaxing and in one cell of its face, in S, RbS₂ at 0.7 Å, S at 1.2 Å, RbS at 3.1 Å", "TiW ends, before relaxing and in one cell of its face, in Ti₂W₂, Ti₂W₂ at 2.2 Å", "TiW's indices are on its ordered cell's axes, and its (110) is the (110) face of its parent bcc"], "other_endings": [], "bonding": "shortest distance across 2.34 Å (Ti–S, the film's atom first); contacts within 1.17 times their covalent radii and 0.7 Å of both atoms' shortest: Ti–S 13.4 per nm² at 2.34–2.77 Å, W–S 14.5 per nm² at 2.39–2.79 Å", "structure": {"cell_A": [[6.56, 0.0, 0.0], [0.0, 13.638, 0.0], [0.0, 0.0, 51.2]], "symbols": "S Rb S S S S Rb Rb S S S S Rb S S Rb S S S S Rb Rb S S S S Rb S S Rb S S S S Rb Rb S S S S Rb S S Rb S S S S Rb Rb S S S S Rb S S Rb S S S S Rb Rb S S S S Rb S S Rb S S S S Rb Rb S S S S Rb S Ti Ti W W Ti Ti W W Ti Ti W W Ti Ti W W Ti Ti W W Ti Ti W W Ti Ti W W Ti Ti W W Ti Ti W W Ti Ti W W Ti Ti W W Ti Ti W W Ti Ti W W Ti Ti W W Ti Ti W W Ti Ti W W Ti Ti W W Ti Ti W W", "substrate_atoms": 84, "positions_from_the_learned_potential_A": [[6.14, 2.66, 6.72], [2.84, 5.05, 7.27], [2.95, 1.65, 7.29], [4.92, 1.19, 7.52], [6.14, 4.34, 7.99], [0.66, 4.0, 9.69], [0.78, 0.57, 9.86], [4.06, 2.84, 10.38], [3.9, 6.25, 10.58], [2.83, 5.95, 12.3], [1.69, 2.27, 12.75], [6.28, 1.7, 12.85], [6.06, 5.13, 12.98], [2.92, 0.79, 13.55], [3.64, 4.2, 15.46], [0.5, 1.72, 16.03], [0.28, 5.11, 16.16], [4.87, 5.68, 16.25], [3.73, 2.54, 16.7], [2.68, 2.86, 18.43], [2.5, 6.27, 18.62], [5.78, 3.96, 19.13], [5.96, 0.55, 19.32], [0.45, 0.87, 21.05], [1.59, 4.55, 21.5], [3.56, 5.11, 21.59], [3.78, 1.69, 21.72], [0.36, 6.03, 22.29], [6.2, 2.62, 24.2], [2.78, 5.1, 24.77], [3.0, 1.7, 24.9], [4.97, 1.14, 24.99], [6.11, 4.28, 25.45], [0.42, 4.06, 27.32], [0.91, 0.61, 27.07], [3.81, 2.58, 28.83], [2.37, 5.34, 29.77], [2.86, 4.74, 31.73], [6.27, 4.49, 31.8], [4.6, 1.4, 31.99], [5.38, 6.37, 29.59], [1.38, 1.51, 31.96], [6.14, 9.48, 6.72], [2.84, 11.87, 7.27], [2.95, 8.46, 7.29], [4.92, 8.01, 7.52], [6.14, 11.16, 7.99], [0.66, 10.82, 9.69], [0.78, 7.39, 9.86], [4.06, 9.66, 10.38], [3.9, 13.07, 10.58], [2.83, 12.77, 12.3], [1.69, 9.09, 12.75], [6.28, 8.52, 12.85], [6.06, 11.95, 12.98], [2.92, 7.61, 13.55], [3.64, 11.02, 15.46], [0.5, 8.54, 16.03], [0.28, 11.93, 16.16], [4.87, 12.5, 16.25], [3.73, 9.36, 16.7], [2.68, 9.68, 18.43], [2.5, 13.09, 18.62], [5.78, 10.78, 19.13], [5.96, 7.37, 19.32], [0.45, 7.69, 21.05], [1.59, 11.37, 21.5], [3.56, 11.93, 21.59], [3.78, 8.51, 21.72], [0.36, 12.85, 22.29], [6.2, 9.44, 24.2], [2.78, 11.92, 24.77], [3.0, 8.52, 24.9], [4.97, 7.96, 24.99], [6.11, 11.1, 25.45], [0.41, 10.67, 27.28], [1.0, 7.39, 27.07], [3.65, 10.18, 28.31], [4.01, 13.26, 27.66], [2.96, 13.02, 29.44], [1.51, 11.4, 31.88], [6.32, 8.37, 31.97], [6.16, 12.91, 29.97], [3.0, 8.27, 31.97], [3.04, 3.82, 44.48], [1.34, 6.09, 44.48], [4.66, 6.09, 44.33], [6.27, 3.81, 44.32], [6.28, 6.09, 42.27], [4.66, 3.82, 42.27], [1.37, 3.82, 42.32], [3.01, 6.09, 42.32], [3.01, 3.82, 40.1], [1.37, 6.09, 40.1], [4.65, 6.09, 40.1], [6.29, 3.82, 40.1], [6.28, 6.07, 37.89], [4.65, 3.83, 37.89], [1.36, 3.83, 37.9], [3.02, 6.08, 37.91], [3.01, 3.83, 35.66], [1.36, 6.06, 35.72], [4.65, 6.07, 35.67], [6.27, 3.84, 35.65], [6.32, 6.17, 33.46], [4.58, 3.82, 33.3], [1.38, 3.79, 33.44], [2.97, 6.19, 33.6], [3.04, 8.36, 44.48], [1.34, 10.64, 44.48], [4.66, 10.64, 44.33], [6.27, 8.36, 44.32], [6.28, 10.64, 42.27], [4.66, 8.36, 42.27], [1.37, 8.37, 42.32], [3.01, 10.64, 42.32], [3.01, 8.37, 40.1], [1.37, 10.64, 40.1], [4.65, 10.64, 40.1], [6.29, 8.37, 40.1], [6.29, 10.64, 37.9], [4.67, 8.36, 37.94], [1.36, 8.36, 37.96], [3.02, 10.64, 37.93], [3.04, 8.37, 35.84], [1.38, 10.65, 35.72], [4.67, 10.65, 35.7], [6.28, 8.36, 35.8], [6.34, 10.64, 33.41], [4.65, 8.4, 33.61], [1.38, 8.36, 33.73], [2.99, 10.6, 33.59], [3.04, 12.91, 44.48], [1.34, 1.54, 44.48], [4.66, 1.54, 44.33], [6.27, 12.91, 44.32], [6.28, 1.55, 42.27], [4.66, 12.91, 42.27], [1.37, 12.91, 42.32], [3.01, 1.55, 42.32], [3.01, 12.91, 40.1], [1.37, 1.55, 40.1], [4.65, 1.55, 40.1], [6.29, 12.91, 40.1], [6.27, 1.56, 37.93], [4.66, 12.91, 37.92], [1.35, 12.91, 37.93], [3.02, 1.56, 37.96], [3.02, 12.9, 35.75], [1.34, 1.58, 35.82], [4.66, 1.55, 35.8], [6.28, 12.9, 35.71], [6.28, 1.51, 33.62], [4.59, 12.91, 33.53], [1.38, 13.0, 33.64], [2.98, 1.51, 33.73]], "relaxed_positions_A": [[6.14, 2.66, 6.72], [2.84, 5.05, 7.27], [2.95, 1.65, 7.29], [4.92, 1.19, 7.52], [6.14, 4.34, 7.99], [0.66, 4.0, 9.69], [0.78, 0.57, 9.86], [4.06, 2.84, 10.38], [3.9, 6.25, 10.58], [2.83, 5.95, 12.3], [1.69, 2.27, 12.75], [6.28, 1.7, 12.85], [6.06, 5.13, 12.98], [2.92, 0.79, 13.55], [3.64, 4.2, 15.46], [0.5, 1.72, 16.03], [0.28, 5.11, 16.16], [4.87, 5.68, 16.25], [3.73, 2.54, 16.7], [2.68, 2.86, 18.43], [2.5, 6.27, 18.62], [5.78, 3.96, 19.13], [5.96, 0.55, 19.32], [0.45, 0.87, 21.05], [1.59, 4.55, 21.5], [3.56, 5.11, 21.59], [3.78, 1.69, 21.72], [0.36, 6.03, 22.29], [6.2, 2.62, 24.2], [2.78, 5.1, 24.77], [3.0, 1.7, 24.9], [4.97, 1.14, 24.99], [6.11, 4.28, 25.45], [0.45, 4.09, 27.31], [0.93, 0.61, 27.07], [3.81, 2.56, 28.87], [2.31, 5.29, 29.76], [2.86, 4.73, 31.74], [6.26, 4.45, 31.76], [4.59, 1.4, 31.97], [5.31, 6.36, 29.63], [1.33, 1.5, 31.95], [6.14, 9.48, 6.72], [2.84, 11.87, 7.27], [2.95, 8.46, 7.29], [4.92, 8.01, 7.52], [6.14, 11.16, 7.99], [0.66, 10.82, 9.69], [0.78, 7.39, 9.86], [4.06, 9.66, 10.38], [3.9, 13.07, 10.58], [2.83, 12.77, 12.3], [1.69, 9.09, 12.75], [6.28, 8.52, 12.85], [6.06, 11.95, 12.98], [2.92, 7.61, 13.55], [3.64, 11.02, 15.46], [0.5, 8.54, 16.03], [0.28, 11.93, 16.16], [4.87, 12.5, 16.25], [3.73, 9.36, 16.7], [2.68, 9.68, 18.43], [2.5, 13.09, 18.62], [5.78, 10.78, 19.13], [5.96, 7.37, 19.32], [0.45, 7.69, 21.05], [1.59, 11.37, 21.5], [3.56, 11.93, 21.59], [3.78, 8.51, 21.72], [0.36, 12.85, 22.29], [6.2, 9.44, 24.2], [2.78, 11.92, 24.77], [3.0, 8.52, 24.9], [4.97, 7.96, 24.99], [6.11, 11.1, 25.45], [0.44, 10.69, 27.26], [1.02, 7.41, 27.15], [3.69, 10.19, 28.36], [4.03, 13.25, 27.62], [2.94, 13.02, 29.42], [1.47, 11.37, 31.88], [6.32, 8.38, 31.93], [6.17, 12.91, 29.96], [3.03, 8.37, 31.94], [3.03, 3.81, 44.46], [1.33, 6.08, 44.45], [4.65, 6.08, 44.3], [6.26, 3.8, 44.3], [6.27, 6.08, 42.25], [4.65, 3.81, 42.25], [1.36, 3.81, 42.29], [3.0, 6.08, 42.29], [3.0, 3.81, 40.08], [1.36, 6.08, 40.08], [4.63, 6.08, 40.08], [6.28, 3.81, 40.08], [6.26, 6.06, 37.86], [4.65, 3.82, 37.86], [1.34, 3.82, 37.88], [3.02, 6.07, 37.9], [3.0, 3.81, 35.64], [1.37, 6.07, 35.72], [4.63, 6.09, 35.66], [6.26, 3.83, 35.65], [6.35, 6.16, 33.41], [4.57, 3.84, 33.29], [1.34, 3.79, 33.42], [2.94, 6.23, 33.59], [3.03, 8.35, 44.46], [1.33, 10.63, 44.45], [4.65, 10.63, 44.3], [6.26, 8.35, 44.3], [6.27, 10.63, 42.25], [4.65, 8.36, 42.25], [1.36, 8.36, 42.29], [3.0, 10.63, 42.29], [3.0, 8.36, 40.08], [1.36, 10.63, 40.08], [4.63, 10.63, 40.08], [6.28, 8.36, 40.08], [6.28, 10.64, 37.88], [4.66, 8.35, 37.92], [1.35, 8.35, 37.94], [3.02, 10.64, 37.91], [3.04, 8.37, 35.82], [1.39, 10.62, 35.68], [4.66, 10.64, 35.69], [6.3, 8.36, 35.78], [6.32, 10.64, 33.43], [4.66, 8.38, 33.62], [1.38, 8.35, 33.7], [3.0, 10.63, 33.57], [3.03, 12.9, 44.46], [1.33, 1.53, 44.45], [4.65, 1.54, 44.3], [6.26, 12.9, 44.3], [6.27, 1.54, 42.25], [4.65, 12.9, 42.25], [1.36, 12.9, 42.29], [3.0, 1.54, 42.29], [3.0, 12.9, 40.08], [1.36, 1.54, 40.08], [4.63, 1.54, 40.08], [6.28, 12.9, 40.08], [6.26, 1.55, 37.92], [4.66, 12.89, 37.88], [1.34, 12.9, 37.92], [3.01, 1.54, 37.93], [2.99, 12.9, 35.73], [1.32, 1.57, 35.81], [4.63, 1.55, 35.78], [6.29, 12.9, 35.69], [6.25, 1.52, 33.63], [4.56, 12.91, 33.46], [1.38, 13.01, 33.63], [2.96, 1.52, 33.71]], "largest_force_eV_per_A": 0.034}, "notes_on_the_results": {"warnings": ["The joined cell has rearranged, moving an atom of S in Rb₂S₅ by 3.3 Å, and another search could end elsewhere.", "The crystals have begun to react or mix, and the values include that. These atoms have lost at least half of their shortest bonds to their own crystal, and are bonded to the other: 2 S of Rb₂S₅ (from S to W) and 5 S of Rb₂S₅ (from S to Ti)."]}, "run_times": ["structure search with the learned potential PET-MAD and D3 (156 atoms): 280 s on 16 vCPUs (Intel Xeon).", "r²SCAN+rVV10 potentials and edges of a bulk crystal in our DFT code (28 atoms): 16 s on 16 vCPUs (AMD EPYC).", "HSE06 band edges of a bulk crystal in our DFT code (28 atoms): 35 s on 60 vCPUs (Intel Xeon).", "r²SCAN+rVV10 relaxation of a slab in our DFT code, 3 runs (72 to 156 atoms): 76 to 651 s each on 16 vCPUs (AMD EPYC).", "r²SCAN+rVV10 single point of a slab in our DFT code (156 atoms): 248 s on 60 vCPUs (AMD EPYC).", "r²SCAN+rVV10 single point of a slab in our DFT code, 2 runs (72 to 84 atoms): 119 to 176 s each on 16 vCPUs (AMD EPYC)."]}